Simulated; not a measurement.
{"formula": "FrVTe2", "space_group": "C2/c", "property": "effective masses", "method": {"name": "r²SCAN+rVV10 without spin–orbit coupling or phonons, as the bare bands' conductivity masses, averaged over each edge's carriers at 300 K", "program": "The DFT code and BoltzTraP2 26.3.1", "known_error": "Our tests don't cover masses that fail their checks, or that are from a gap under 0.1 eV."}, "notes": ["The remaining notes are on the crystal's structure and ground state.", "Nearly all the compounds of Fr from which the hull is built are copies of like elements' compounds, so a missing competing phase is likelier than usual.", "r²SCAN+rVV10 can choose the wrong magnetic order, or give one to a crystal that really has none."], "caution": "Some of these results are doubtful; see the notes after them.", "values": {"electron_mass_mₑ": null, "hole_mass_mₑ": null}, "structure": {"cell": {"a": 8.114, "b": 13.666, "c": 6.408, "beta": 113.88}, "sites": [["Fr", "4e", 0, 0.1413, 0.25], ["V", "4e", 0, 0.4955, 0.25], ["Te", "8f", 0.1905, 0.3887, 0.0937]], "relaxed_in": "r²SCAN+rVV10", "starting_structure": "a guess, made by putting other elements into another crystal's structure, with its cell estimated from like compounds, by learned potentials and a fit to DFT's volumes"}, "ground_state": {"method": "r²SCAN+rVV10", "program": "dft", "energy_above_hull_meV_per_atom": 47, "magnetic_order": "ferromagnetic", "kind_of_order_is_decided_in_this_method": false}, "notes_on_the_results": {"notes": ["Carrier masses, by BoltzTraP2 on the DFT code's bands in r²SCAN+rVV10 without spin–orbit coupling, whose gap is 0.07 eV. They are averaged over the carriers in all of a band edge's valleys at 300 K, with one relaxation time. Below, k is in the reciprocal axes of the conventional cell. The figures in these notes are only a guide, and aren't given as values.", "Electrons, whose edge lies at a point near k = (0.19, 0, −0.34): 0.86 mₑ at 14° from a, 3.09 at 14° from the normal to the ab plane and 5.88 along b, with a harmonic mean of 1.81. Their density-of-states mass, that of one band with both spins which would hold as many carriers as all their valleys do, is 2.20 mₑ. At the edge's own wavevector, the next band of its spin lies 0.36 eV higher. Among the states within 0.1 eV of the edge, that vertical distance falls to about 0.03 eV. The other spin's edge lies about 0.66 eV higher.", "Holes, whose edge lies at a point near k = (0.21, 0.04, 0.4): 0.56 mₑ at 13° from a, 1.54 at 13° from the normal to the ab plane and 2.13 along b, with a harmonic mean of 1.03. Their density-of-states mass, that of one band with both spins which would hold as many carriers as all their valleys do, is 1.07 mₑ. At the edge's own wavevector, the next band of its spin lies 0.48 eV lower. Among the states within 0.1 eV of the edge, that vertical distance falls to about 0.19 eV. The other spin's edge lies about 1.06 eV lower.", "With a gap under 0.1 eV the masses are unsure, since a slight error in the levels could close it, or change a light mass greatly.", "The remaining notes are on the crystal's structure and ground state.", "The magnetic order is undecided, since the lowest states are too close to rank with confidence.", "The gap depends on the order: in r²SCAN+rVV10 and on the same k-points, another state, with opposed spins and no net moment, has a gap of 0.26 eV.", "Calculated moments can open a gap as narrow as this crystal's in one that is really a metal, as r²SCAN's do in TaSe₂, though a real gap may also be wider."]}, "run_times": {"this_property": ["r²SCAN+rVV10 single point with band energies, 7 runs (8 atoms, 288 k-points, spin-polarised): from 62 s (bands at 53 k-points) to 3.0 min (bands at 320 k-points) on 16 vCPUs, summing to 14 min.", "BoltzTraP2, band interpolation and Boltzmann transport (8 atoms, 6 bands, 605 irreducible k-points): 21 s on 4 vCPUs (Intel Xeon).", "Together these used 3.6 vCPU-hours."]}}